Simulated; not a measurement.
{"series": "Adsorption of SiHMe3 on rutile SnO₂(110)", "what_changes": "how the surface is ended", "about": "These values are gathered from the members' own records, and the series may have further members that aren't given here. A pair of members is compared in the methods that have both. The methods disagree on it if two put it in opposite orders, each by more than any stated margin, and it's otherwise too close to tell if one is within that margin. Signs are counted likewise. A percentage is null where the mean size is within the margin. Agreement between methods doesn't show that they're right.", "quantities": [{"quantity": "adsorption energy, in eV", "methods_and_checks": ["Plane-wave PAW DFT, with one adsorbate in a periodic slab's cell. A learned potential proposed the poses, r²SCAN+rVV10 relaxed the best, and the other functionals took its lowest structure, which they relaxed again on metals and left as it was elsewhere, so another form may be lower in them. Each value is for the lowest structure found in which the adsorbate stays whole, counted from the clean slab and the free adsorbate, and is negative for binding. A member that reacted in every start, or in effect in its lowest structure, is missing. Reactions weren't searched for and no barrier was calculated, so a member with no remark on a lower product may be only metastable too. Members can also differ in their cell, as each one's coverage shows, and unlike surfaces in their slab's thickness and in how fully they're ended."], "members": [{"member": "bare rutile SnO₂(110)", "note": "0.8 per nm²; H bonded to the surface's Sn at 2.00 Å; the search also met a lower product of a reaction, at -3.47 eV in r²SCAN+rVV10; that product may have a partly filled band, so its energy may depend more than usual on the coverage; its class is unchecked against measurements; its own record has a doubt", "r²SCAN+rVV10": -1.32, "rev-vdW-DF2": -1.1, "RPBE-D3": -0.99, "HSE06-D3": -1.42, "ωB97M-V": -1.37}, {"member": "fluorinated rutile SnO₂(110), with 4.7 terminal F and 4.7 bridging F per nm²", "note": "0.8 per nm²; H partly bonded to the surface's Sn at 2.06 Å; the search also met a lower product of a reaction, at -2.66 eV in r²SCAN+rVV10; that product may have a partly filled band, so its energy may depend more than usual on the coverage; its class is unchecked against measurements; its own record has a doubt", "r²SCAN+rVV10": -0.53, "rev-vdW-DF2": -0.44, "RPBE-D3": -0.34, "HSE06-D3": -0.57, "ωB97M-V": -0.48}, {"member": "hydroxylated rutile SnO₂(110), with 4.7 terminal OH and 4.7 bridging OH per nm²", "note": "0.8 per nm²; no bond to the surface; the search also met a lower product of a reaction, at -0.53 eV in r²SCAN+rVV10; that product may have a partly filled band, so its energy may depend more than usual on the coverage; its class is unchecked against measurements; its own record has a doubt", "r²SCAN+rVV10": -0.42, "rev-vdW-DF2": -0.35, "RPBE-D3": -0.39, "HSE06-D3": -0.48, "ωB97M-V": -0.45}], "agreement": {"margin": 0.05, "all methods": {"on_each_member's_sign": {"agree": 3, "disagree": 0}, "on_each_pair's_order": {"agree": 2, "disagree": 0, "too_close_to_tell": 1}}, "rev-vdW-DF2 against r²SCAN+rVV10": {"on_each_member's_sign": {"agree": 3, "disagree": 0}, "on_each_pair's_order": {"agree": 3, "disagree": 0}, "mean_difference": 0.127, "mean_absolute_difference_as_percent_of_the_mean_size": 16.7, "mean_absolute_difference_in_changes_between_members_as_percent_of_their_mean_size": 16.7}, "RPBE-D3 against r²SCAN+rVV10": {"on_each_member's_sign": {"agree": 3, "disagree": 0}, "on_each_pair's_order": {"agree": 2, "disagree": 0, "too_close_to_tell": 1}, "mean_difference": 0.183, "mean_absolute_difference_as_percent_of_the_mean_size": 24.2, "mean_absolute_difference_in_changes_between_members_as_percent_of_their_mean_size": 33.3}, "HSE06-D3 against r²SCAN+rVV10": {"on_each_member's_sign": {"agree": 3, "disagree": 0}, "on_each_pair's_order": {"agree": 3, "disagree": 0}, "mean_difference": -0.0667, "mean_absolute_difference_as_percent_of_the_mean_size": 8.8, "mean_absolute_difference_in_changes_between_members_as_percent_of_their_mean_size": 6.7}, "ωB97M-V against r²SCAN+rVV10": {"on_each_member's_sign": {"agree": 3, "disagree": 0}, "on_each_pair's_order": {"agree": 2, "disagree": 0, "too_close_to_tell": 1}, "mean_difference": -0.01, "mean_absolute_difference_as_percent_of_the_mean_size": 5.7, "mean_absolute_difference_in_changes_between_members_as_percent_of_their_mean_size": 11.1}}}]}